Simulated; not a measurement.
{"reaction": "Mo((CH3)3CN)2Cl2 + CH3OH → Mo((CH3)3CNH)((CH3)3CN)(CH3O)Cl2", "what": "Addition in the gas: the H–CH3O bond of CH3OH adds across Mo=(CH3)3CN, with CH3O going to Mo.", "abbreviations": {"(CH3)3CN": "tert-butylimido, bound by N"}, "about": "One reaction of two uncharged molecules in the gas. The first is a precursor for atomic layer or chemical vapour deposition, a fragment of one or the product of its earlier exchanges, and the other a co-reactant, etchant, by-product or radical that it may meet. Such reactions run where doses overlap, and are only analogues of those on a surface. The reaction was listed by rule, so the same pair may react faster in another way, and its molecules may never have been made. Each is taken as a monomer, though some, such as BH3 and many of Al's, dimerise. Formulas show which atoms are joined, and no multiple bonds.", "method": {"program": "PySCF 2.15.1, in Gaussian basis sets with density fitting. Elements beyond Kr have scalar-relativistic core potentials, and lighter ones no relativity.", "search": "The learned potential OrbMol-v2 searched each molecule's shapes, conformers and spins. It sought the path from random guesses with the bonds half made, and by drawing the free molecules together, and followed each saddle down on both sides. Isomers of one complex are taken to interconvert freely.", "structures": "The lowest few forms of each molecule and the lowest path's saddles were relaxed in ωB97X-D3(BJ), in def2-TZVP with def2-SVP on C and H. So were that path's intermediates, and the reactants' complex and the deepest one where the potential binds them by over 34 kJ/mol, in one whole spin. That functional also gave the harmonic vibrations (by finite differences), the dipoles, the Mayer bond orders and the Hirshfeld charges, whose free atoms are spherical, spin-restricted Hartree–Fock ones.", "energies": "Single points on those structures in def2-TZVPD, with no counterpoise correction. ωB97M-V is the main method, and each molecule has the spin that is lowest in it. Open shells are unrestricted, and so is a singlet saddle, pair's complex or molecule with a partly filled d shell, where ωB97X-D3(BJ) finds that lower. Those states were tested for stability only in that functional, from which the others start. The d⁰ molecules of Cr, Ru and Os were tested too, unless a doubt says otherwise, but are taken as open shells only where all four functionals prefer that by 8 kJ/mol or more, since exact exchange favours it. Other singlet molecules are restricted and untested. r²SCAN has no exact exchange, and usually puts barriers too low. Spin–orbit coupling is left out, but for the levels of free O, OH and halogen atoms, which are from separate first-order PBE0 runs in our DFT code.", "thermal_terms": "Ideal gases at 1 bar, of rigid rotors with unscaled harmonic vibrations, each in one conformer. The entropy of modes under about 100 cm⁻¹ is damped by Grimme's formula. All the methods share these terms.", "rates": "Transition-state theory from the free reactants over each saddle, with Eckart's tunnelling. That is in series with their meeting, as hard spheres 5 Å across, and with the products' parting, by detailed balance with such a meeting (or for a single product, with its falling apart at kT/h). They're forward rates, in the limit of high pressure, with any complex in a steady state. An error of 10 kJ/mol changes one eightfold at 300 °C. The shared entropies' error can be tenfold too, and isn't in the spread."}, "known_errors": ["Against measurements on small molecules, ωB97M-V missed three of our five marks. Its reaction enthalpies are off by 7 kJ/mol on average (8%) in 27 cases with no transition metal, which passed, and by 20 (24%) in 14 with one, which missed. Its 16 rates of abstraction are off threefold on average, which passed. Its 12 other rates are off twentyfold, and their changes between like cases by 106%, which missed. The worst are its only two of transition metals: Ti(NMe2)4 with NH3 is ten million times too slow, for no known reason, and Fe(CO)4 with H2, which changes spin, 20,000 times too fast. Its 20 activation energies are off by 7 kJ/mol (42%), which missed. In that order CCSD(T), which lacks that Ti case, is off by 6%, 16%, elevenfold, eightfold and 21%. Four more cases have no calculated rate. Nearly all the rates are of silanes and germanes, and none is of Mo, W, Ru, Rh or Ir, nor of an exchange between centres, a silylation, an addition to an oxo or a transfer of O.", "In 47 random cases with a rate, most of them small, a separate search from other random starts gave one over ten times higher in 1 (2%), by 300,000 times, and over ten times lower in 2.", "DFT refines only the potential's lowest saddle for a stage, unless that fails. "], "molecules": {"Mo((CH3)3CN)2Cl2": {"spin": "singlet", "charges_e": ["Mo +0.70"], "dipole_D": 4.98, "symmetry_number": 2}, "CH3OH": {"spin": "singlet", "reacting_bonds": ["H–O 0.96 Å, order 0.98"], "dipole_D": 1.78, "symmetry_number": 1}, "Mo((CH3)3CNH)((CH3)3CN)(CH3O)Cl2": {"spin": "singlet", "reacting_bonds": ["Mo–O 1.86 Å, order 0.92", "H–N 1.01 Å, order 0.94"], "charges_e": ["Mo +0.78"], "dipole_D": 1.83, "symmetry_number": 1}}, "the_parted_bond_in_the_product": "H–O 4.37 Å, order 0.00", "reaction_enthalpy_at_298_K_kJ_mol": {"ωB97M-V": -53.2, "PW6B95-D3(BJ)": -52.4, "PBE0-D3(BJ)": -52.3, "r²SCAN-D4": -64.0, "range": "11.7 kJ/mol, 21% of their mean size", "signs": "agree"}, "of_which_zero_point_kJ_mol": 7.2, "reaction_entropy_at_298_K_J_mol_K": -171.3, "ωB97M-V_reaction_free_energy_at_1_bar_kJ_mol": {"100 °C": 11.0, "200 °C": 28.4, "300 °C": 45.5, "400 °C": 62.5}, "paths": [{"whole_spin": "singlet", "tries": 224, "path": "The lowest found. A lower one may exist.", "stages": [{"saddle_between": "the reactants' complex and the product, by descents on the potential, whose saddle is like this one", "imaginary_mode_cm-1": "1448i", "enthalpy_over_the_free_reactants_at_298_K_kJ_mol": {"ωB97M-V": 37.7, "PW6B95-D3(BJ)": 40.6, "PBE0-D3(BJ)": 34.3, "r²SCAN-D4": 25.0, "range": "15.6 kJ/mol, 45% of their mean size", "signs": "agree"}, "of_which_zero_point_kJ_mol": -4.2, "entropy_at_298_K_J_mol_K": -181.5, "parting": ["H–O 1.31 Å, order 0.39"], "forming": ["Mo–O 2.19 Å, order 0.49", "H–N 1.22 Å, order 0.47"], "charge_on_the_first_reactants_atoms_e": 0.14, "structure_Å": "Mo 0.00 0.00 0.00; C -1.57 3.89 -0.42; H -1.44 4.95 -0.16; H -2.55 3.56 -0.05; H -1.56 3.80 -1.52; C -0.44 3.05 0.19; C -0.48 3.15 1.72; H -1.45 2.81 2.11; H 0.30 2.52 2.17; H -0.32 4.19 2.04; C 0.92 3.49 -0.36; H 0.94 3.37 -1.45; H 1.11 4.54 -0.11; H 1.72 2.87 0.07; N -0.69 1.66 -0.18; C 2.91 1.29 2.44; H 3.91 1.25 2.89; H 2.16 1.08 3.22; H 2.74 2.31 2.05; C 2.82 0.25 1.31; C 3.80 0.56 0.17; H 3.64 1.58 -0.22; H 3.67 -0.15 -0.65; H 4.83 0.49 0.55; C 3.04 -1.17 1.86; H 4.04 -1.24 2.31; H 2.97 -1.91 1.05; H 2.29 -1.41 2.62; N 1.48 0.27 0.76; Cl 0.90 -0.87 -1.93; Cl -0.99 -1.19 1.69; C -2.27 -0.56 -2.32; H -2.01 -1.62 -2.47; H -3.36 -0.45 -2.48; H -1.75 0.03 -3.10; O -1.93 -0.13 -1.02; H -1.62 1.10 -0.76"}], "lowest_complexes_found": [{"what": "the reactants' complex", "enthalpy_over_the_free_reactants_at_298_K_kJ_mol": {"ωB97M-V": -52.8, "PW6B95-D3(BJ)": -46.3, "PBE0-D3(BJ)": -44.4, "r²SCAN-D4": -46.2, "range": "8.4 kJ/mol, 18% of their mean size", "signs": "agree"}, "entropy_at_298_K_J_mol_K": -169.9, "parting": ["H–O 0.97 Å, order 0.92"], "forming": ["Mo–O 2.31 Å, order 0.33", "H–N 3.31 Å, order 0.00"], "charge_on_the_first_reactants_atoms_e": -0.14}]}], "rates": {"°C": [100, 200, 300, 400], "log10_rate_constant_cm3_per_molecule_and_s": {"ωB97M-V": [-20.5, -19.5, -18.7, -18.2], "PW6B95-D3(BJ)": [-20.9, -19.8, -19.0, -18.4], "PBE0-D3(BJ)": [-20.1, -19.1, -18.4, -17.9], "r²SCAN-D4": [-18.8, -18.1, -17.6, -17.2], "range": [2.1, 1.7, 1.4, 1.2]}, "ωB97M-V_log10_chance_per_collision": [-11.1, -10.2, -9.4, -8.9], "ωB97M-V_limited_at_300_°C_by": "a saddle", "ωB97M-V_tunnelling_factor_at_the_highest_saddle": [4.5, 2.4, 1.8, 1.5]}, "doubts": ["A single product has to lose its energy in collisions, so at a reactor's low pressure the rate can be far lower, or the product may fall apart in another way."], "run_times": ["search over shapes, conformers and spins, with the learned potential OrbMol-v2, 2 runs (31 to 37 atoms): 95 to 281 s each on 16 vCPUs (AMD EPYC, Intel Xeon).", "ωB97X-D3(BJ) relaxations and vibrations, and single points in four functionals, in PySCF (31 atoms): 3,933 s on 16 vCPUs (AMD EPYC).", "search over shapes, conformers and spins, with the learned potential OrbMol-v2 (6 atoms): 12 s on 4 vCPUs (AMD EPYC).", "ωB97X-D3(BJ) relaxations and vibrations, and single points in four functionals, in PySCF (6 atoms): 31 s on 4 vCPUs (AMD EPYC).", "ωB97X-D3(BJ) relaxations and vibrations, and single points in four functionals, in PySCF (37 atoms): 11,030 s on 32 vCPUs (Intel Xeon).", "search for a reaction's path, with the learned potential OrbMol-v2, 2 runs (37 atoms): 1,291 to 2,806 s each on 16 vCPUs (AMD EPYC, Intel Xeon).", "ωB97X-D3(BJ) saddle search and vibrations, and single points in four functionals, in PySCF (37 atoms): 3,469 s on 32 vCPUs (AMD EPYC).", "ωB97X-D3(BJ) relaxation of a complex, its vibrations, and single points in four functionals, in PySCF (37 atoms): 5,188 s on 32 vCPUs (AMD EPYC)."]}